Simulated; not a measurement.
{"formula": "La2SiO4Te", "space_group": "Pbcm", "property": "Bader charges", "method": {"name": "r²SCAN, with Bader's analysis of the density", "program": "our DFT code", "known_error": "In our tests on over 100 crystals, our DFT code's and VASP's mean charges of an element differed by 0.01 e in the median, and by about 0.3 e at most, in perchlorates, where our DFT code's match a calculation with all the electrons."}, "notes": ["A Bader charge is not an oxidation state: in a salt it's usually smaller, and in an alloy it also counts how the atoms share the space.", "Our own script averages the atoms' charges, and gives any maximum of the density on a bond between two like atoms of a non-metal or metalloid to those atoms.", "The values leave out spin–orbit coupling.", "The remaining notes are on the crystal's structure and ground state.", "The gap in r²SCAN is typically 20 to 30% too narrow, by our tests."], "structure": {"cell": {"a": 6.433, "b": 7.373, "c": 11.386}, "sites": [["La", "4c", 0.1114, 0.25, 0], ["La", "4d", 0.3895, 0.5423, 0.25], ["Si", "4c", 0.6131, 0.25, 0], ["O", "8e", 0.2351, 0.5814, 0.0358], ["O", "8e", 0.4547, 0.2273, 0.613], ["Te", "4d", 0.0986, 0.932, 0.25]], "relaxed_in": "r²SCAN", "starting_structure": "a guess, made by putting other elements into another crystal's structure, and relaxing or resizing it with learned potentials"}, "values": {"mean_charges_e": {"La": 2.1, "Si": 3.29, "O": -1.58, "Te": -1.16}, "mean_basin_volumes_Å3": {"La": 19.1, "Si": 2.8, "O": 14.0, "Te": 38.0}}, "ground_state": {"method": "r²SCAN", "program": "our DFT code", "energy_above_hull_meV_per_atom": 0, "magnetic_order": "none"}, "run_times": {"this_property": ["Our DFT code, r²SCAN single point with Bader charges (32 atoms, 90 k-points): 31 s on 16 vCPUs (AMD EPYC)."]}}